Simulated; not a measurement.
{"formula": "CmP5", "space_group": "P2_1/m", "property": "altermagnetism and spin splitting", "method": {"name": "r²SCAN", "program": "dft", "known_error": "Its classing of a given order agreed with a second analysis for all 137 antiferromagnets in our tests, so it is as sure as the calculated order and structure."}, "notes": ["In the calculated order, spins are opposed in all of the Cm–Cm pairs at 5.01 Å and in none at 5.02 Å. The real crystal's pattern can be another.", "The values leave out spin–orbit coupling.", "The remaining notes are on the crystal's structure and ground state.", "Nearly all the compounds of Cm from which the hull is built are copies of like elements' compounds, so a missing competing phase is likelier than usual.", "r²SCAN can choose the wrong magnetic order, or give one to a crystal that really has none."], "caution": "The crystal's structure or ground state is in some doubt; see the notes after the results.", "structure": {"cell": {"a": 5.006, "b": 9.5, "c": 5.415, "beta": 102.45}, "sites": [["Cm", "2e", 0.0088, 0.25, 0.3508], ["P", "2e", 0.287, 0.25, 0.901], ["P", "4f", 0.2913, 0.5307, 0.402], ["P", "4f", 0.3843, 0.591, 0.0452]], "relaxed_in": "r²SCAN", "starting_structure": "a guess, made by putting other elements into another crystal's structure, with its cell estimated from like compounds, by learned potentials and a fit to DFT's volumes"}, "values": {"is_altermagnet": false, "largest_spin_moment_within_a_sphere_μB": 6.81}, "ground_state": {"method": "r²SCAN", "program": "dft", "energy_above_hull_meV_per_atom": 0, "magnetic_order": "antiferromagnetic"}, "notes_on_the_results": {"notes": ["It isn't an altermagnet, since a translation takes one spin's atoms to the other's, which makes the two spins' bands the same at every k-point. None of the orders that were searched is one.", "The remaining notes are on the crystal's structure and ground state.", "In r²SCAN, a gap as narrow as this crystal's is often half the real one, or less."]}}